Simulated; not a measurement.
{"subject": "Diffusion of C as an interstitial along the (011) twin boundary of NiSi (MnP type)", "series": ["Interstitials diffusing along the (011) twin boundary of NiSi (MnP type), in which the moving element changes", "Diffusion of C as an interstitial along grain boundaries of NiSi (MnP type), in which the boundary changes"], "method": "Plane-wave PAW r²SCAN, at a cutoff of 480 eV, with no spin–orbit coupling, zero-point energy, tunnelling or entropy. The periodic cell has 160 sites and one defect, 8.3 Å from its images. Its size is fixed, as are the atoms at its second boundary, 14.4 Å away. The perfect crystal's cell has 96 sites, and meshes that are about as dense. A learned potential proposed the defect's forms and the hops between them, some of several atoms at once, within about 4.5 Å of the boundary. An optimiser of ours then relaxed on r²SCAN's forces the forms that might be lowest, and the forms and saddles of the lowest routes, aiming at 0.03 eV/Å, on 6 k-points and with a Gaussian smearing of 0.25 eV. Those runs had no spin. Hops in which atoms pass from site to site in a ring round the cell, or that take an antisite about half its width from the rest of the defect, were left out. Each relaxed hop was traced from end to end, in steps that move no atom by more than about 1 Å, so a short one may have no points but its ends and its top. No frequencies were calculated. Each energy is a single point on 31 k-points, with a search for lower electronic states, extrapolated from a smearing of 0.15 eV. There the program solves a few k-points and interpolates to the rest, and the search's trials take a coarser mesh. The other methods are such single points on r²SCAN's deciding structures, on 31 k-points, scaled to their own volume of NiSi: PBEsol (390 eV, lengths × 0.9978) and RPBE (390 eV, lengths × 1.0162). Lengths, charges and moments are r²SCAN's. A route is a chain of hops that carries C on without end, at least partly along the named direction, and its migration barrier is its highest point over that defect's lowest form. Each migration barrier counts from the lowest state in its own cell, so where the boundary binds the mover it can have a higher one than the crystal and still carry more.", "known_errors": "In random cases without a gap, a second search, twice as hard and on another potential, changed the easiest direction's value by 0.03 eV on average (2% of the mean value), and by over 0.1 eV in 4 of 32, and the other direction's by 0.02 eV on average (1% of the mean value), and by over 0.1 eV in 3 of 32. In tests, mostly of metals' grain boundaries, a new search in a cell of about twice the area changed the easiest direction's value by 0.15 eV on average (8% of the mean value), and by over 0.1 eV in 7 of 12, and the other direction's by 0.13 eV on average (6% of the mean value), and by over 0.1 eV in 3 of 11. One ordered boundary or interface at 0 K isn't a real one, which is more disordered and has many routes.", "lab_check": "Too few measurements could be compared to pass or fail our migration barriers in conducting compounds. The mean error of r²SCAN was 1.56 eV for 3 loosely measured activation energies of guests in films of TiN (205% of their size, with all of ours too high). Such measurements disagree widely, and a film may have open gaps between its grains.", "clean_boundary": {"method": "r²SCAN", "crystal": "MnP type", "disorientation_deg": 62.13, "energy_J_m2": 0.279, "excess_volume_A": 0.04, "work_of_separation_J_m2": 3.16, "roomiest_hole_radius_A": 1.95, "roomiest_hole_radius_in_the_bulk_A": 1.93, "repeat_in_coincidence_cells": 1, "found_by": "A search of 854 trials on interatomic potentials, ranked by the learned PET-MAD, varied the grains' slide, the boundary's number of atoms and its repeat, at the crystal's composition. r²SCAN relaxed the lowest candidates, and this is the lowest of those that ended soundly, or the simplest that ties with it."}, "in_the_perfect_crystal": [{"defect": "C as an interstitial", "searched": {"PET-MAD": {"starts": 41, "forms": 6, "paths": 120}, "r²SCAN": {"forms": 4, "paths": 4, "further_tops_looked_at": 19}}, "forms": [{"form": "A", "C": {"neighbours_A": {"Si": [1.81, 1.89, 2.3], "Ni": [1.9, 1.93, 1.99]}, "next_atom_beyond_those_A": 2.83, "Voronoi_volume_A3": 8.2, "Bader_charge_e": -2.1}, "over_the_lowest_form_eV": {"r²SCAN": 0.0}}, {"form": "B", "C": {"neighbours_A": {"Si": [1.91, 1.91, 2.12, 2.17], "Ni": [2.02, 2.05]}, "next_atom_beyond_those_A": 3.16, "Voronoi_volume_A3": 9.1, "Bader_charge_e": -2.26}, "atoms_between_sites": ["C", "Ni"], "host_atoms_well_off_their_sites": 1, "over_the_lowest_form_eV": {"r²SCAN": 0.18}}, {"form": "C", "C": {"neighbours_A": {"Ni": [1.83, 1.97], "Si": [1.83, 1.88, 1.96]}, "next_atom_beyond_those_A": 2.87, "Voronoi_volume_A3": 8.4, "Bader_charge_e": -2.24}, "over_the_lowest_form_eV": {"r²SCAN": 0.84}}], "main_hops": [{"hop": 1, "between_forms": ["B", "C"], "atoms_that_move_A": [["C", 1.44], ["Ni", 1.25]], "C_at_the_top": {"neighbours_A": {"Ni": [1.8, 2.0], "Si": [1.8, 1.86]}, "next_atom_beyond_those_A": 2.46, "Voronoi_volume_A3": 9.0, "Bader_charge_e": -1.89}, "top_over_its_two_ends_eV": {"r²SCAN": [0.76, 0.09]}, "top_over_the_lowest_form_eV": {"r²SCAN": 0.93}}, {"hop": 2, "between_forms": ["B", "C"], "atoms_that_move_A": [["C", 1.68], ["Ni", 1.27]], "C_at_the_top": {"neighbours_A": {"Ni": [1.81, 1.89], "Si": [1.83, 1.88]}, "next_atom_beyond_those_A": 2.22, "Voronoi_volume_A3": 8.5, "Bader_charge_e": -2.11}, "top_over_its_two_ends_eV": {"r²SCAN": [0.84, 0.18]}, "top_over_the_lowest_form_eV": {"r²SCAN": 1.02}}], "lowest_route_in_any_direction": {"hops_in_a_repeat": 4, "repeat_A": 5.11, "highest_hop": 2, "migration_barrier_eV": {"r²SCAN": 1.02, "PBEsol": 0.94, "RPBE": 0.89}}}], "at_the_boundary": [{"defect": "C as an interstitial", "searched": {"PET-MAD": {"starts": 78, "forms": 21, "paths": 388}, "r²SCAN": {"forms": 7, "paths": 8, "further_tops_looked_at": 32}}, "forms": [{"form": "A", "C": {"height_A": 1.2, "neighbours_A": {"Si": [1.83, 2.0, 2.05], "Ni": [1.93, 1.93, 1.99]}, "next_atom_beyond_those_A": 2.86, "Voronoi_volume_A3": 8.2, "Bader_charge_e": -2.15}, "over_the_lowest_form_eV": {"r²SCAN": 0.0}}, {"form": "B", "C": {"height_A": 1.52, "neighbours_A": {"Si": [1.85, 1.93, 2.05], "Ni": [1.97, 1.98, 2.06]}, "next_atom_beyond_those_A": 2.94, "Voronoi_volume_A3": 8.6, "Bader_charge_e": -2.19}, "over_the_lowest_form_eV": {"r²SCAN": 0.11}}, {"form": "C", "C": {"height_A": 0.43, "neighbours_A": {"Ni": [1.83, 1.96], "Si": [1.88, 1.89, 1.92]}, "next_atom_beyond_those_A": 2.96, "Voronoi_volume_A3": 8.7, "Bader_charge_e": -2.21}, "over_the_lowest_form_eV": {"r²SCAN": 0.97}}, {"form": "D", "C": {"height_A": 0.12, "neighbours_A": {"Si": [1.91, 1.91, 2.04], "Ni": [1.98, 2.08]}, "next_atom_beyond_those_A": 2.45, "Voronoi_volume_A3": 9.3, "Bader_charge_e": -2.19}, "atoms_between_sites": ["C", "Ni"], "host_atoms_well_off_their_sites": 1, "over_the_lowest_form_eV": {"r²SCAN": 1.02}}, {"form": "E", "C": {"height_A": 0.03, "neighbours_A": {"Si": [1.81, 1.95], "Ni": [2.03, 2.03, 2.23, 2.27]}, "next_atom_beyond_those_A": 2.58, "Voronoi_volume_A3": 9.3, "Bader_charge_e": -1.83}, "atoms_between_sites": ["C", "Si"], "host_atoms_well_off_their_sites": 1, "over_the_lowest_form_eV": {"r²SCAN": 1.34}}], "main_hops": [{"hop": 1, "between_forms": ["B", "D"], "atoms_that_move_A": [["C", 2.58], ["Ni", 1.21]], "C_at_the_top": {"height_A": 0.25, "neighbours_A": {"Ni": [1.81, 1.85], "Si": [1.88, 1.9, 2.25, 2.36]}, "next_atom_beyond_those_A": 3.17, "Voronoi_volume_A3": 8.8, "Bader_charge_e": -2.05}, "top_over_its_two_ends_eV": {"r²SCAN": [1.19, 0.29]}, "top_over_the_lowest_form_eV": {"r²SCAN": 1.31}}, {"hop": 2, "between_forms": ["C", "B"], "atoms_that_move_A": [["C", 2.16], ["Ni", 1.13]], "C_at_the_top": {"height_A": 0.24, "neighbours_A": {"Ni": [1.81, 1.85], "Si": [1.88, 1.9, 2.24, 2.36]}, "next_atom_beyond_those_A": 3.17, "Voronoi_volume_A3": 8.8, "Bader_charge_e": -2.05}, "top_over_its_two_ends_eV": {"r²SCAN": [0.34, 1.2]}, "top_over_the_lowest_form_eV": {"r²SCAN": 1.31}}, {"hop": 3, "between_forms": ["D", "E"], "atoms_that_move_A": [["C", 1.77], ["Ni", 1.25], ["Si", 1.08]], "C_at_the_top": {"height_A": 0.38, "neighbours_A": {"Ni": [1.78], "Si": [1.8, 1.9, 1.94]}, "next_atom_beyond_those_A": 2.34, "Voronoi_volume_A3": 9.0, "Bader_charge_e": -2.25}, "top_over_its_two_ends_eV": {"r²SCAN": [0.37, 0.05]}, "top_over_the_lowest_form_eV": {"r²SCAN": 1.38}}, {"hop": 4, "between_forms": ["E", "D"], "atoms_that_move_A": [["C", 1.33], ["Ni", 1.29], ["Si", 0.92]], "C_at_the_top": {"height_A": 0.12, "neighbours_A": {"Si": [1.82, 1.91], "Ni": [1.94, 1.97]}, "next_atom_beyond_those_A": 2.21, "Voronoi_volume_A3": 8.8, "Bader_charge_e": -1.99}, "top_over_its_two_ends_eV": {"r²SCAN": [0.05, 0.37]}, "top_over_the_lowest_form_eV": {"r²SCAN": 1.39}}, {"hop": 5, "between_forms": ["C", "D"], "atoms_that_move_A": [["C", 2.34], ["Ni", 1.23]], "C_at_the_top": {"height_A": 0.32, "neighbours_A": {"Si": [1.78, 1.9, 2.32], "Ni": [2.11, 2.11, 2.14, 2.16]}, "next_atom_beyond_those_A": 2.64, "Voronoi_volume_A3": 8.2, "Bader_charge_e": -2.12}, "top_over_its_two_ends_eV": {"r²SCAN": [0.61, 0.57]}, "top_over_the_lowest_form_eV": {"r²SCAN": 1.58}}], "lowest_route_along_[100]": {"hops_in_a_repeat": 6, "repeat_A": {"[100]": 5.11, "[01-1]": 0.0}, "highest_hop": 4, "migration_barrier_eV": {"r²SCAN": 1.39, "PBEsol": 1.37, "RPBE": 1.21}}, "lowest_route_along_[01-1]": {"hops_in_a_repeat": 6, "repeat_A": {"[100]": 5.11, "[01-1]": 6.5}, "highest_hop": 5, "migration_barrier_eV": {"r²SCAN": 1.58, "PBEsol": 1.45, "RPBE": 1.36}}}], "result": {"in the perfect crystal": {"migration_barrier_eV": {"r²SCAN": 1.02, "PBEsol": 0.94, "RPBE": 0.89}}, "along [100]": {"migration_barrier_eV": {"r²SCAN": 1.39, "PBEsol": 1.37, "RPBE": 1.21}}, "along [01-1]": {"migration_barrier_eV": {"r²SCAN": 1.58, "PBEsol": 1.45, "RPBE": 1.36}}, "segregation_energy_eV_negative_if_bound": {"r²SCAN": -0.66, "PBEsol": -0.65, "RPBE": -0.59}, "easiest_top_over_the_lowest_state_in_the_perfect_crystal_eV": {"r²SCAN": 0.72, "PBEsol": 0.72, "RPBE": 0.62}, "easiest_direction_less_the_perfect_crystal_eV": {"r²SCAN": 0.37, "PBEsol": 0.43, "RPBE": 0.31}, "agreement": "The methods agree on the sign. In r²SCAN, PBEsol and RPBE the migration barrier is higher along the boundary. They span 0.12 eV, or 28% of the largest.", "with_the_segregation_energy_counted": {"about": "That difference plus the segregation energy is the change in the activation energy of the flux that this defect carries, while it's dilute and in equilibrium with the perfect crystal. A strongly bound one soon fills its sites, and then gains less. Another defect may carry more.", "easiest_direction_less_the_perfect_crystal_eV": {"r²SCAN": -0.3, "PBEsol": -0.22, "RPBE": -0.28}, "agreement": "The methods agree on the sign. In r²SCAN, PBEsol and RPBE that flux has a lower activation energy along the boundary. They span 0.08 eV, or 27% of the largest."}, "log10_rates": {"about": "The common logarithm of (kT/h) exp(−E/kT), per second, with that migration barrier as E. The prefactor is assumed, and entropies and correlation are left out, so it may be off by a few powers of ten. It's for a defect that is already there.", "at_100_C": {"easiest direction": {"r²SCAN": -5.9, "PBEsol": -5.6, "RPBE": -3.5, "spread": 2.4}, "perfect crystal": {"r²SCAN": -0.9, "PBEsol": 0.2, "RPBE": 0.9, "spread": 1.8}}, "at_400_C": {"easiest direction": {"r²SCAN": 2.7, "PBEsol": 2.9, "RPBE": 4.1, "spread": 1.4}, "perfect crystal": {"r²SCAN": 5.5, "PBEsol": 6.1, "RPBE": 6.5, "spread": 1.0}}}}, "structures": {"of": "C as an interstitial, at the boundary, relaxed in r²SCAN", "cell_A": [[5.111, 6.4961, 0.0], [-5.111, 6.4961, 0.0], [0.0, 0.0, 28.746]], "boundary_at_z_A": 14.37, "symbols": "Ni Ni Ni Ni Si Si Si Si Si Si Si Si Ni Ni Ni Ni Si Si Si Si Si Si Si Si Ni Ni Ni Ni Si Si Si Si Ni Ni Ni Ni Si Si Si Si Ni Ni Ni Ni Si Si Si Si Ni Ni Ni Ni Si Si Si Si Ni Ni Ni Ni Si Si Si Si Ni Ni Ni Ni Si Si Si Si Ni Ni Ni Ni Si Si Si Si Ni Ni Ni Ni Si Si Si Si Ni Ni Ni Ni Ni Ni Ni Ni Si Si Si Si Ni Ni Ni Ni Si Si Si Si Ni Ni Ni Ni Si Si Si Si Ni Ni Ni Ni Si Si Si Si Ni Ni Ni Ni Si Si Si Si Ni Ni Ni Ni Si Si Si Si Ni Ni Ni Ni Si Si Si Si Ni Ni Ni Ni Si Si Si Si Ni Ni Ni Ni C", "lowest_form_A": [[1.28, 5.98, 0.0], [3.83, 2.73, 0.0], [3.83, 5.33, 0.0], [1.28, 2.09, 0.0], [4.71, 0.76, 0.95], [0.4, 4.01, 0.95], [2.26, 5.54, 1.96], [2.85, 2.29, 1.96], [4.82, 2.29, 26.79], [0.29, 5.54, 26.79], [2.96, 0.76, 27.8], [2.15, 4.01, 27.8], [1.28, 12.48, 0.0], [3.83, 9.23, 0.0], [3.83, 11.83, 0.0], [1.28, 8.58, 0.0], [4.71, 7.26, 0.95], [0.4, 10.51, 0.95], [2.26, 12.04, 1.96], [2.85, 8.79, 1.96], [4.82, 8.79, 26.79], [0.29, 12.04, 26.79], [2.96, 7.26, 27.8], [2.15, 10.51, 27.8], [1.22, 0.96, 2.67], [3.9, 4.21, 2.68], [3.8, 0.42, 3.06], [1.32, 3.66, 3.07], [0.35, 5.59, 3.83], [4.77, 2.34, 3.82], [2.93, 3.99, 4.78], [2.18, 0.74, 4.77], [3.88, 5.94, 5.57], [1.25, 2.69, 5.56], [3.8, 2.1, 5.9], [1.33, 5.35, 5.9], [4.77, 4.05, 6.67], [0.37, 0.81, 6.7], [2.94, 5.67, 7.64], [2.22, 2.44, 7.64], [1.25, 4.4, 8.37], [3.9, 1.11, 8.4], [1.32, 0.55, 8.78], [3.83, 3.79, 8.74], [4.74, 5.74, 9.61], [0.33, 2.53, 9.39], [2.28, 4.14, 10.45], [2.99, 0.8, 10.49], [1.27, 5.98, 11.34], [3.94, 2.79, 11.25], [3.79, 5.54, 11.75], [1.38, 2.2, 11.26], [0.32, 4.02, 12.4], [4.84, 0.9, 12.4], [2.15, 5.71, 13.46], [3.08, 2.46, 13.36], [3.83, 0.51, 14.38], [1.24, 3.8, 14.49], [1.26, 1.1, 14.7], [3.82, 4.37, 14.37], [0.37, 5.74, 15.38], [4.71, 2.46, 15.36], [2.88, 0.93, 16.4], [2.24, 4.18, 16.41], [3.88, 5.49, 17.13], [1.2, 2.24, 17.12], [1.3, 6.06, 17.5], [3.79, 2.81, 17.48], [4.75, 0.88, 18.27], [0.33, 4.11, 18.26], [2.18, 2.48, 19.2], [2.91, 5.73, 19.22], [1.23, 0.54, 20.0], [3.86, 3.78, 20.0], [1.31, 4.37, 20.34], [3.78, 1.12, 20.34], [0.36, 2.42, 21.1], [4.74, 5.68, 21.11], [2.18, 0.8, 22.07], [2.91, 4.05, 22.07], [3.87, 2.1, 22.84], [1.23, 5.35, 22.84], [3.79, 5.94, 23.18], [1.31, 2.69, 23.18], [0.36, 0.74, 23.97], [4.74, 3.98, 23.97], [2.9, 2.34, 24.92], [2.21, 5.59, 24.92], [3.87, 0.41, 25.68], [1.24, 3.66, 25.68], [1.34, 0.96, 26.07], [3.77, 4.21, 26.07], [1.22, 7.46, 2.68], [3.9, 10.71, 2.68], [3.8, 6.91, 3.06], [1.32, 10.16, 3.06], [0.35, 12.09, 3.83], [4.77, 8.84, 3.83], [2.92, 10.49, 4.77], [2.19, 7.23, 4.77], [3.87, 12.44, 5.57], [1.25, 9.18, 5.56], [3.8, 8.6, 5.91], [1.32, 11.86, 5.91], [4.75, 10.56, 6.66], [0.38, 7.29, 6.67], [2.91, 12.19, 7.64], [2.18, 8.92, 7.64], [1.24, 10.88, 8.44], [3.86, 7.61, 8.42], [1.33, 7.02, 8.76], [3.76, 10.3, 8.72], [4.77, 12.21, 9.57], [0.4, 8.97, 9.55], [2.22, 10.62, 10.52], [2.9, 7.35, 10.53], [1.24, 12.54, 11.3], [3.86, 9.28, 11.26], [3.81, 11.96, 11.71], [1.35, 8.74, 11.68], [0.32, 10.68, 12.39], [5.04, 7.53, 12.54], [2.13, 12.23, 13.46], [2.98, 8.96, 13.4], [3.82, 6.99, 14.38], [1.27, 10.23, 14.37], [1.27, 7.63, 14.39], [3.8, 10.88, 14.43], [0.35, 12.14, 15.38], [4.64, 8.96, 15.44], [2.82, 7.39, 16.35], [2.26, 10.66, 16.36], [3.88, 11.99, 17.13], [1.21, 8.74, 17.11], [1.3, 12.55, 17.48], [3.76, 9.29, 17.52], [4.74, 7.36, 18.26], [0.35, 10.62, 18.25], [2.16, 8.98, 19.22], [2.91, 12.23, 19.21], [1.23, 7.03, 20.0], [3.86, 10.28, 20.0], [1.3, 10.87, 20.34], [3.78, 7.62, 20.34], [0.35, 8.92, 21.11], [4.74, 12.16, 21.11], [2.19, 7.29, 22.07], [2.91, 10.54, 22.08], [3.87, 8.6, 22.84], [1.23, 11.84, 22.84], [3.79, 12.43, 23.18], [1.31, 9.18, 23.18], [0.36, 7.23, 23.97], [4.74, 10.48, 23.97], [2.9, 8.84, 24.92], [2.2, 12.09, 24.92], [3.87, 6.91, 25.68], [1.24, 10.16, 25.68], [1.34, 7.46, 26.07], [3.77, 10.71, 26.07], [1.26, 2.38, 13.18]], "top_of_the_easiest_route_A": [[1.28, 5.98, 0.0], [3.83, 2.73, 0.0], [3.83, 5.33, 0.0], [1.28, 2.09, 0.0], [4.71, 0.76, 0.95], [0.4, 4.01, 0.95], [2.26, 5.54, 1.96], [2.85, 2.29, 1.96], [4.82, 2.29, 26.79], [0.29, 5.54, 26.79], [2.96, 0.76, 27.8], [2.15, 4.01, 27.8], [1.28, 12.48, 0.0], [3.83, 9.23, 0.0], [3.83, 11.83, 0.0], [1.28, 8.58, 0.0], [4.71, 7.26, 0.95], [0.4, 10.51, 0.95], [2.26, 12.04, 1.96], [2.85, 8.79, 1.96], [4.82, 8.79, 26.79], [0.29, 12.04, 26.79], [2.96, 7.26, 27.8], [2.15, 10.51, 27.8], [1.22, 0.96, 2.67], [3.89, 4.21, 2.68], [3.8, 0.41, 3.06], [1.32, 3.66, 3.06], [0.34, 5.59, 3.83], [4.76, 2.34, 3.83], [2.93, 3.98, 4.78], [2.19, 0.73, 4.77], [3.87, 5.92, 5.57], [1.25, 2.68, 5.57], [3.79, 2.09, 5.91], [1.31, 5.33, 5.9], [4.75, 4.03, 6.69], [0.38, 0.79, 6.65], [2.91, 5.65, 7.64], [2.2, 2.42, 7.65], [1.23, 4.34, 8.44], [3.87, 1.11, 8.43], [1.34, 0.53, 8.74], [3.8, 3.77, 8.78], [4.78, 5.74, 9.45], [0.36, 2.45, 9.58], [2.18, 4.04, 10.52], [2.89, 0.86, 10.52], [1.2, 6.0, 11.15], [3.89, 2.77, 11.3], [3.82, 5.42, 11.44], [1.31, 2.22, 11.72], [0.28, 4.14, 12.41], [4.8, 0.89, 12.4], [2.38, 6.26, 12.96], [2.98, 2.42, 13.42], [3.84, 0.5, 14.38], [1.24, 3.58, 14.38], [1.27, 1.1, 14.36], [3.72, 4.41, 14.54], [0.36, 5.76, 15.4], [4.71, 2.47, 15.35], [2.83, 0.94, 16.34], [2.26, 4.25, 16.38], [3.91, 5.54, 17.16], [1.22, 2.32, 17.05], [1.3, 6.08, 17.53], [3.79, 2.83, 17.46], [4.74, 0.91, 18.26], [0.34, 4.15, 18.27], [2.19, 2.51, 19.18], [2.92, 5.78, 19.23], [1.24, 0.57, 20.0], [3.86, 3.82, 19.98], [1.31, 4.4, 20.33], [3.78, 1.15, 20.34], [0.37, 2.46, 21.1], [4.74, 5.7, 21.11], [2.19, 0.82, 22.08], [2.92, 4.07, 22.06], [3.87, 2.12, 22.84], [1.24, 5.37, 22.84], [3.8, 5.95, 23.18], [1.32, 2.71, 23.18], [0.37, 0.76, 23.97], [4.74, 4.0, 23.98], [2.9, 2.35, 24.92], [2.21, 5.6, 24.92], [3.87, 0.42, 25.68], [1.24, 3.67, 25.68], [1.34, 0.97, 26.07], [3.77, 4.21, 26.07], [1.22, 7.46, 2.68], [3.89, 10.71, 2.67], [3.8, 6.91, 3.06], [1.32, 10.15, 3.06], [0.34, 12.08, 3.82], [4.77, 8.84, 3.82], [2.93, 10.46, 4.77], [2.19, 7.22, 4.78], [3.87, 12.42, 5.56], [1.24, 9.17, 5.56], [3.8, 8.58, 5.89], [1.32, 11.82, 5.9], [4.75, 10.52, 6.68], [0.35, 7.28, 6.67], [2.92, 12.15, 7.63], [2.19, 8.89, 7.62], [1.26, 10.84, 8.41], [3.89, 7.61, 8.35], [1.3, 7.01, 8.73], [3.79, 10.24, 8.76], [4.7, 12.21, 9.52], [0.38, 8.95, 9.55], [2.21, 10.58, 10.51], [2.93, 7.35, 10.41], [1.24, 12.52, 11.28], [3.86, 9.24, 11.31], [3.77, 11.96, 11.66], [1.36, 8.67, 11.65], [0.3, 10.63, 12.38], [4.79, 7.32, 12.44], [2.15, 12.2, 13.41], [2.94, 8.99, 13.44], [3.85, 7.04, 14.51], [1.25, 10.29, 14.38], [1.28, 7.7, 14.46], [3.85, 10.89, 14.37], [0.42, 12.21, 15.38], [4.67, 8.97, 15.39], [2.88, 7.48, 16.48], [2.26, 10.68, 16.35], [3.88, 12.01, 17.13], [1.2, 8.77, 17.11], [1.32, 12.58, 17.48], [3.78, 9.35, 17.52], [4.8, 7.42, 18.26], [0.36, 10.64, 18.25], [2.17, 9.01, 19.22], [2.92, 12.26, 19.22], [1.23, 7.06, 20.01], [3.86, 10.3, 20.0], [1.31, 10.89, 20.34], [3.8, 7.66, 20.34], [0.35, 8.95, 21.11], [4.74, 12.19, 21.11], [2.19, 7.32, 22.08], [2.91, 10.56, 22.08], [3.87, 8.62, 22.84], [1.23, 11.86, 22.84], [3.79, 12.45, 23.18], [1.31, 9.2, 23.18], [0.37, 7.25, 23.97], [4.74, 10.5, 23.97], [2.9, 8.84, 24.92], [2.21, 12.09, 24.92], [3.87, 6.91, 25.68], [1.24, 10.16, 25.68], [1.34, 7.46, 26.07], [3.77, 10.71, 26.07], [1.99, 5.36, 14.5]]}, "run_times": ["search for forms and paths on the learned potential PET-MAD (161 atoms): 3,277 s on 16 vCPUs (Intel Xeon).", "r²SCAN relaxations of forms, paths and saddles in the DFT code, 50 runs (97 to 161 atoms): 103 to 13,066 s each on 8 vCPUs (AMD EPYC, Intel Xeon, Intel Xeon Platinum 8259CL).", "search for forms and paths on the learned potential PET-MAD, 21 runs (97 to 161 atoms): 2 to 1,312 s each on 8 vCPUs (AMD EPYC, Intel Xeon).", "r²SCAN single point, with a search for lower electronic states, in the DFT code, 10 runs (161 atoms): 44 to 66 s each on one H100.", "PBEsol stresses of the perfect crystal, for its lattice, in the DFT code (8 atoms): 54 s on 16 vCPUs (AMD EPYC).", "PBEsol single point, with a search for lower electronic states, in the DFT code, 5 runs (160 to 161 atoms): 21 to 37 s each on one H100.", "RPBE stresses of the perfect crystal, for its lattice, in the DFT code (8 atoms): 49 s on 16 vCPUs (AMD EPYC).", "RPBE single point, with a search for lower electronic states, in the DFT code, 5 runs (160 to 161 atoms): 21 to 26 s each on one H100.", "r²SCAN single point, with a search for lower electronic states, in the DFT code (160 atoms): 42 s on one H200.", "r²SCAN single point, with a search for lower electronic states, in the DFT code, 6 runs (96 to 97 atoms): 413 to 1,349 s each on 8 vCPUs (AMD EPYC, Intel Xeon).", "PBEsol single point, with a search for lower electronic states, in the DFT code, 3 runs (96 to 97 atoms): 199 to 574 s each on 8 vCPUs (AMD EPYC, Intel Xeon).", "RPBE single point, with a search for lower electronic states, in the DFT code, 3 runs (96 to 97 atoms): 241 to 624 s each on 8 vCPUs (AMD EPYC, Intel Xeon)."]}